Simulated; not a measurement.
{"property": "nucleation of a metal on a surface: a small cluster, flat against heaped", "metal": "Pt", "atoms": 4, "substrate": "θ-TaN(0001), with a full layer of NH in the places of the next N", "series": ["Pt clusters on θ-TaN(0001), with a full layer of NH in the places of the next N, by the number of atoms", "Clusters of 4 atoms on θ-TaN(0001), with a full layer of NH in the places of the next N, by the metal", "Clusters of 4 Pt atoms, by the substrate"], "slab": "The slab was cut from the bulk crystal, with 7 atomic layers, and Ta outermost on both sides before its top was covered. The lowest 3 are held at the bulk's places. Its cell has 108 atoms. θ-TaN has the structure of WC, and isn't the usual hexagonal phase, ε. Barrier films are mostly cubic or amorphous. The full, ordered layer is an idealised ending.", "method": "Plane-wave PAW DFT, with a dipole correction, a 3×3 k-mesh and 0.15 eV of Gaussian smearing, from which the energies are extrapolated to none. PBEsol (cutoff 510 eV) chose the structures. r²SCAN+rVV10 (570 eV) and RPBE (510 eV) relaxed those again wherever they give a value, with no wider search. All are on r²SCAN+rVV10's lattice. In the DFT code each final energy had a search for lower electronic states with collinear spins, which doesn't try every magnetic order. There is no spin–orbit, zero-point or thermal term, and no vibrations were calculated. The free atom is in each method's lowest state, which needn't be the real atom's.", "search": "The learned potentials PET-MAD-S v1.6.0 and PET-OMat-S v1.0.0 (with D3) and a third one relaxed 522 random, grown and altered starts, some of them as deep as the lone adatom, and any that split or came within 4.3 Å of its periodic image was dropped. PBEsol at 450 eV on a 2×2 k-mesh shifted off Γ began to relax 46 of their low structures, and went on with 16, of which 6 had the full settings. A potential also chose some of the relaxations' steps, but every structure here ends on DFT's own forces (at most 0.06 eV/Å, or 0.08 in the other relaxed methods).", "definitions": "A cluster is heaped if an atom sits on top of others, or stands over 1.2 Å above one and clearly further from the slab, so an upright one counts. Any other is called flat, and can be tilted, puckered or even three-dimensional. Either may be a saddle. One under which a bond of the slab has parted counts apart, as reacted. Reactions, alloying and defects weren't searched for. But for their difference, the energies are of the lower of flat and heaped, and a positive binding is a gain.", "known_errors": "This method missed our own marks against measurements. In r²SCAN+rVV10, dimers' binding on metals had a median error of 47% (0.09 eV; always guessing the measured median gives 34%), too strong in 6 of 14, with the right sign in 10 of 11 changes over 0.1 eV. Lone atoms' binding, nearly all on metals, had a median error of 26% (0.53 eV; always guessing the measured median gives 15%), too strong in 21 of 26, with the right sign in 48 of 62 changes over 0.1 eV. Whether the flat cluster of six is the lower gave the observed wetting in 50 of 59 pairs, and wrongly said 'wets' in 9 and 'does not wet' in 0, while guessing that metals alone are wetted gets 50. No nitride, silica or passivated face was among these. A search of twice the effort from another seed, on 25 random pairs of this sort, ended over 0.1 eV lower for 8 of 129 structures and as much higher for 1 (by at most 1.2 eV, or 11% of that one's binding against free atoms). It found 6 forms that the first hadn't, and missed 3. With a denser mesh (and a metal one layer thicker) or a wider sheet, the binding per atom of 12 clusters of four against free atoms moved by at most 0.09 eV (2%). Heaped less flat moved by at most 0.11 eV (10% of its mean size), but for one case whose new search missed the lowest heap, by 2.0 eV.", "doubts": ["Some of these results are doubtful; see the notes after them."], "energies_eV": {"heaped less flat, for the whole cluster (positive if flat is lower)": {"PBEsol": -1.48, "r²SCAN+rVV10": -1.34, "RPBE": -0.08}, "binding per atom, against lone adatoms": {"PBEsol": 1.6, "r²SCAN+rVV10": 1.57, "RPBE": 1.47}, "binding of the last atom, against a lone adatom": {"PBEsol": 2.19, "r²SCAN+rVV10": 2.08, "RPBE": 1.39}, "energy per atom over the bulk metal": {"PBEsol": 2.55, "r²SCAN+rVV10": 2.54, "RPBE": 2.19}, "binding per atom, against free atoms": {"PBEsol": 3.87, "r²SCAN+rVV10": 3.57, "RPBE": 2.64}, "binding against two clusters, of 2 and 2 atoms": {"PBEsol": 2.51, "r²SCAN+rVV10": 2.65}}, "agreement_on_the_sign": {"heaped less flat, for the whole cluster (positive if flat is lower)": "all 3 methods agree", "binding per atom, against lone adatoms": "all 3 methods agree"}, "reacted_over_the_lowest_intact_in_PBEsol_eV": -2.47, "structures_in_PBEsol": {"surface_cell_ang": [[10.15, 0.0], [-5.07, 8.79]], "flat": {"shape": "planar", "raised_atoms": 0, "distances_between_neighbours_ang": [2.45, 2.51, 2.51, 2.51, 2.51], "each_atom's_nearest_in_the_slab_ang": ["H 2.04", "H 2.05", "H 2.00", "H 2.02"], "heights_over_the_clean_slab's_highest_atom_but_H_ang": [3.08, 3.08, 3.05, 3.06], "largest_move_of_a_slab_atom_but_H_ang": 0.04, "bader_charge_e": -0.59, "atoms'_Hirshfeld_moments_muB": [0.4, 0.4, 0.4, 0.4], "moment_of_the_cell_muB": 1.9, "work_function_eV": 5.01, "binding_within_the_cluster_lifted_off_and_frozen_eV": 12.28, "binding_of_that_frozen_cluster_to_the_slab_eV": 1.71, "distance_to_its_periodic_image_ang": 5.8, "atoms_from_its_middle_ang": ["Pt -1.06 -0.61 0.01", "Pt 1.06 0.61 0.01", "Pt 1.09 -1.90 -0.02", "Pt -1.09 1.90 -0.01"], "nearest_slab_atoms_ang": ["H 1.21 -2.13 -2.00", "H -1.24 2.12 -2.01", "H -1.23 -0.71 -2.02", "H 1.21 0.70 -2.02", "N 1.26 -2.22 -3.09", "N -1.28 2.19 -3.09", "N -1.29 -0.75 -3.10", "N 1.26 0.73 -3.10"]}, "heaped": {"shape": "three-dimensional", "raised_atoms": 2, "distances_between_neighbours_ang": [2.52, 2.55, 2.55, 2.56, 2.57, 2.66], "each_atom's_nearest_in_the_slab_ang": ["H 2.93", "H 2.49", "N 2.10, N 2.13, H 2.24", "N 2.11, N 2.12, H 2.35"], "heights_over_the_clean_slab's_highest_atom_but_H_ang": [3.47, 3.23, 1.59, 1.61], "largest_move_of_a_slab_atom_but_H_ang": 0.2, "bader_charge_e": 0.06, "atoms'_Hirshfeld_moments_muB": [0.4, 0.4, 0.0, 0.0], "moment_of_the_cell_muB": 1.0, "work_function_eV": 4.33, "binding_within_the_cluster_lifted_off_and_frozen_eV": 12.25, "binding_of_that_frozen_cluster_to_the_slab_eV": 3.22, "distance_to_its_periodic_image_ang": 7.6, "atoms_from_its_middle_ang": ["Pt -1.18 -0.05 0.99", "Pt 1.36 0.02 0.76", "Pt -0.09 -1.31 -0.89", "Pt -0.10 1.34 -0.86"], "nearest_slab_atoms_ang": ["N -1.45 -1.98 -2.35", "N -1.53 1.05 -2.38", "N 1.00 2.41 -2.34", "N 1.14 -0.62 -2.47", "H 1.79 -0.39 -1.67", "H -2.16 0.58 -1.70", "H 1.77 2.66 -1.68", "H -2.05 -2.56 -1.72", "H 1.12 -3.55 -1.45", "H -1.42 3.74 -1.48", "Ta 0.23 0.88 -3.68", "Ta 0.22 -2.05 -3.69", "N 1.12 -3.56 -2.48", "H 3.61 0.85 -1.45", "N -1.47 3.86 -2.50"]}, "reacted": {"shape": "three-dimensional", "distances_between_neighbours_ang": [2.57, 2.57, 2.58, 2.58, 2.61, 2.73], "each_atom's_nearest_in_the_slab_ang": ["H 1.78, N 1.93", "H 1.58, N 1.95", "H 1.68", "H 1.58, N 1.94"], "heights_over_the_clean_slab's_highest_atom_but_H_ang": [1.85, 1.88, 3.97, 1.87], "slab_bonds_parted": {"H–N": 3}, "largest_move_of_a_slab_atom_but_H_ang": 0.16, "bader_charge_e": 0.37, "atoms'_Hirshfeld_moments_muB": [0.0, 0.0, 0.0, 0.0], "moment_of_the_cell_muB": 0.0, "work_function_eV": 4.44, "distance_to_its_periodic_image_ang": 7.8, "atoms_from_its_middle_ang": ["Pt 0.84 1.21 -0.54", "Pt 0.72 -1.36 -0.51", "Pt -0.04 -0.04 1.57", "Pt -1.52 0.19 -0.52"], "nearest_slab_atoms_ang": ["H 0.72 -2.87 -0.02", "H -2.98 -0.23 -0.07", "H 1.04 1.20 1.23", "N 1.00 1.55 -2.43", "N -1.75 -0.05 -2.43", "N 1.00 -1.59 -2.43", "H -1.54 -2.85 -1.40", "H -1.60 2.91 -1.39", "H -4.09 1.43 -1.38", "H 3.45 -0.04 -1.38", "H 0.92 -4.27 -1.40", "H -4.04 -1.41 -1.39", "H 3.42 -2.90 -1.38", "H 3.48 2.93 -1.39", "H 0.94 4.39 -1.38", "Ta 0.09 0.01 -3.55", "N -1.60 2.98 -2.41"]}}, "lone_adatom": {"binding_against_the_free_atom_eV": {"PBEsol": 2.27, "r²SCAN+rVV10": 2.0, "RPBE": 1.16}, "in_PBEsol": {"each_atom's_nearest_in_the_slab_ang": ["N 1.95, H 2.18"], "heights_over_the_clean_slab's_highest_atom_but_H_ang": [1.89], "largest_move_of_a_slab_atom_but_H_ang": 0.16, "bader_charge_e": -0.22, "atoms'_Hirshfeld_moments_muB": [0.0], "moment_of_the_cell_muB": 0.0, "work_function_eV": 3.8}}, "free_atom's_unpaired_electrons": {"PBEsol": 2.0, "r²SCAN+rVV10": 2.0, "RPBE": 2.0}, "bulk_metal_cohesive_energy_eV": {"PBEsol": 6.41, "r²SCAN+rVV10": 6.11, "RPBE": 4.83}, "clean_slab_in_PBEsol": {"work_function_eV": 2.85}, "other_runs": "Those of the lone adatom, the clean slab and the other references are in this pair's record of two atoms, and each smaller cluster's in its own.", "notes_on_the_results": {"doubts": ["The flat cluster rests on top of the surface's caps, 1.5 Å higher than the foot of the heaped one, which reaches between them, so heaped less flat isn't a preference of shape. Starts at the lone adatom's depth left no lower intact flat one, though a flat one between them may have been missed.", "The lone adatom is only metastable. A separate search found one that stretches or opens a bond of the surface, and is more strongly bound by 1.33 eV in r²SCAN+rVV10 (40% of its binding) and 1.28 eV in RPBE (52% of its binding).", "No energy in RPBE is given that would use PBEsol's flat cluster of 2. ", "With 4 Pt a learned potential gave a lower structure that came too near its periodic image, such as an endless chain, so a larger cell may hold a lower and longer shape.", "With 2, 3 and 4 Pt a reacted structure lies lower in PBEsol, so the intact ones that the energies use are only metastable.", "The program questioned the state or energy of the lone adatom in r²SCAN+rVV10 (lower_energy_magnetic_state), the flat cluster of 3 in r²SCAN+rVV10 (lower_energy_magnetic_state), the heaped cluster of 3 in r²SCAN+rVV10 (unconfirmed_state), the flat cluster in r²SCAN+rVV10 (lower_energy_magnetic_state), the free atom in PBEsol (fractionally_occupied_shell) and the clean slab in r²SCAN+rVV10 (lower_energy_magnetic_state).", "The clean slab is magnetic in r²SCAN+rVV10, which may be an artefact, and the energies there include whatever of that magnetism the metal quenches."]}, "run_times": ["relaxations with a learned potential, and not DFT, 5 runs (112 atoms): 1 to 17 s each on one shared H100.", "search for a cluster's structures on the learned potential PET-MAD-S v1.6.0 (112 atoms): 688 s on 8 vCPUs (AMD EPYC).", "search for a cluster's structures on the learned potential PET-OMat-S v1.0.0 (112 atoms): 588 s on 8 vCPUs (AMD EPYC).", "PBEsol points of a first look at a cluster, in the DFT code, 10 runs (112 atoms): 111 to 347 s each on 8 vCPUs (AMD EPYC, AMD EPYC 9755, Intel Xeon).", "PBEsol points of a first look at a cluster (first steps chosen on PET-OMat-S v1.0.0, corrected to them), in the DFT code, 13 runs (112 atoms): 106 to 372 s each on 8 vCPUs (AMD EPYC, AMD EPYC 9755, Intel Xeon).", "PBEsol points of a first look at a cluster (first steps chosen on PET-MAD-S v1.6.0, corrected to them), in the DFT code, 7 runs (112 atoms): 133 to 364 s each on 8 vCPUs (AMD EPYC, AMD EPYC 9755, Intel Xeon).", "PBEsol points that relax a cluster (first steps chosen on PET-OMat-S v1.0.0, corrected to them), in the DFT code, 2 runs (112 atoms): 816 to 1,186 s each on 8 vCPUs (AMD EPYC, AMD EPYC 9755).", "PBEsol points that relax a cluster, with the search for lower states (first steps chosen on PET-MAD-S v1.6.0, corrected to them), in the DFT code (112 atoms): 1,072 s on 32 vCPUs (AMD EPYC).", "PBEsol points that relax a cluster, with the search for lower states (first steps chosen on PET-OMat-S v1.0.0, corrected to them), in the DFT code, 3 runs (112 atoms): 1,313 to 2,397 s each on 32 vCPUs (AMD EPYC 9755, Intel Xeon).", "PBEsol points that relax a cluster, with the search for lower states, in the DFT code, 2 runs (112 atoms): 441 to 4,420 s each on 32 vCPUs (AMD EPYC, Intel Xeon).", "search for a cluster's structures at the lone adatom's depth, on the learned potential PET-MAD-S v1.6.0, 3 runs (112 atoms): 184 to 351 s each on 16 vCPUs (AMD EPYC, Intel Xeon).", "search for a cluster's structures at the lone adatom's depth, on the learned potential PET-OMat-S v1.0.0, 3 runs (112 atoms): 177 to 309 s each on 16 vCPUs (AMD EPYC).", "PBEsol points that relax a cluster (first steps chosen on PET-MAD-S v1.6.0, corrected to them), in the DFT code (112 atoms): 202 s on 8 vCPUs (AMD EPYC).", "PBEsol points of a first look at a cluster (first steps chosen on PET-MAD-S v1.6.0, corrected to them), in the DFT code, 8 runs (112 atoms): 19 to 39 s each on one H100.", "PBEsol points of a first look at a cluster (first steps chosen on PET-OMat-S v1.0.0, corrected to them), in the DFT code, 8 runs (112 atoms): 17 to 26 s each on one H100.", "PBEsol points that relax a cluster (first steps chosen on PET-MAD-S v1.6.0, corrected to them), in the DFT code, 4 runs (112 atoms): 21 to 30 s each on one H100.", "PBEsol points that relax a cluster (first steps chosen on PET-OMat-S v1.0.0, corrected to them), in the DFT code (112 atoms): 18 s on one H100.", "r²SCAN+rVV10 points that relax a cluster, with the search for lower states (first steps chosen on PET-MAD-S v1.6.0, corrected to them), in the DFT code (112 atoms): 5,824 s on 32 vCPUs (Intel Xeon).", "RPBE points that relax a cluster, with the search for lower states (first steps chosen on PET-MAD-S v1.6.0, corrected to them), in the DFT code (112 atoms): 1,376 s on 32 vCPUs (AMD EPYC).", "PBEsol single points of a cluster lifted off its slab, with the search for lower states, in the DFT code, 2 runs (4 atoms): 34 to 58 s each on 8 vCPUs (AMD EPYC).", "r²SCAN+rVV10 points that relax a cluster, with the search for lower states, in the DFT code (112 atoms): 4,330 s on 32 vCPUs (AMD EPYC).", "RPBE points that relax a cluster, with the search for lower states, in the DFT code (112 atoms): 1,260 s on 32 vCPUs (AMD EPYC)."]}